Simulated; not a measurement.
{"series": "Adsorption of SiH2I2 on fluorinated crystalline oxides", "what_changes": "the oxide", "about": "These values are gathered from the members' own records, and the series may have further members that aren't given here. A pair of members is compared in the methods that have both. The methods disagree on it if two put it in opposite orders, each by more than any stated margin, and it's otherwise too close to tell if one is within that margin. Signs are counted likewise. A percentage is null where the mean size is within the margin. Agreement between methods doesn't show that they're right.", "quantities": [{"quantity": "adsorption energy, in eV", "methods_and_checks": ["Plane-wave PAW DFT, with one adsorbate in a periodic slab's cell. A learned potential proposed the poses, r²SCAN+rVV10 relaxed the best, and the other functionals took its lowest structure, which they relaxed again on metals and left as it was elsewhere, so another form may be lower in them. Each value is for the lowest structure found in which the adsorbate stays whole, counted from the clean slab and the free adsorbate, and is negative for binding. A member that reacted in every start, or in effect in its lowest structure, is missing. Reactions weren't searched for and no barrier was calculated, so a member with no remark on a lower product may be only metastable too. Members can also differ in their cell, as each one's coverage shows, and unlike surfaces in their slab's thickness and in how fully they're ended."], "members": [{"member": "fluorinated α-Al₂O₃(0001), with 15.3 bridging F per nm²", "note": "0.7 per nm²; no bond to the surface; its class is unchecked against measurements", "r²SCAN+rVV10": -0.34, "rev-vdW-DF2": -0.3, "RPBE-D3": -0.38, "HSE06-D3": -0.54, "ωB97M-V": -0.39}, {"member": "α-cristobalite SiO₂(101) with 4.9 F per nm²", "note": "0.6 per nm²; no bond to the surface; its class is unchecked against measurements", "r²SCAN+rVV10": -0.46, "rev-vdW-DF2": -0.39, "RPBE-D3": -0.44, "HSE06-D3": -0.6, "ωB97M-V": -0.5}, {"member": "fluorinated anatase TiO₂(101), with 5.2 terminal F and 5.2 bridging F per nm²", "note": "0.9 per nm²; no bond to the surface; the search also met a lower product of a reaction, at -0.69 eV in r²SCAN+rVV10; its class is unchecked against measurements", "r²SCAN+rVV10": -0.44, "rev-vdW-DF2": -0.34, "RPBE-D3": -0.43, "HSE06-D3": -0.66, "ωB97M-V": -0.47}, {"member": "fluorinated wurtzite ZnO(10-10), with 11.9 F per nm²", "note": "0.7 per nm²; no bond to the surface; counted from a metastable form of the clean slab; the search also met a lower product of a reaction, at -2.00 eV in r²SCAN+rVV10; its class is unchecked against measurements", "r²SCAN+rVV10": -0.68, "rev-vdW-DF2": -0.51, "RPBE-D3": -0.5, "HSE06-D3": -0.78, "ωB97M-V": -0.69}, {"member": "fluorinated β-Ga₂O₃(010), with 2.9 terminal F and 8.7 bridging F per nm²", "note": "0.7 per nm²; I bonded to the surface's Ga at 2.87 Å; counted from a metastable form of the clean slab; the search also met a lower product of a reaction, at -1.98 eV in r²SCAN+rVV10; its class is unchecked against measurements", "r²SCAN+rVV10": -1.12, "rev-vdW-DF2": -0.93, "RPBE-D3": -0.72, "HSE06-D3": -1.17, "ωB97M-V": -1.09}, {"member": "fluorinated bixbyite Y₂O₃(111), with 3.1 bridging F per nm²", "note": "0.5 per nm²; Si bonded to the surface's O at 1.70 Å; the search also met a lower product of a reaction, at -3.36 eV in r²SCAN+rVV10; its class is unchecked against measurements", "r²SCAN+rVV10": -1.58, "rev-vdW-DF2": -1.22, "RPBE-D3": -1.06, "HSE06-D3": -1.91, "ωB97M-V": -1.55}, {"member": "fluorinated monoclinic ZrO₂(-111), with 18.0 F per nm²", "note": "0.8 per nm²; no bond to the surface; counted from a metastable form of the clean slab; its class is unchecked against measurements", "r²SCAN+rVV10": -0.53, "rev-vdW-DF2": -0.42, "RPBE-D3": -0.44, "HSE06-D3": -0.77, "ωB97M-V": -0.59}, {"member": "fluorinated bixbyite In₂O₃(111), with 3.4 bridging F per nm²", "note": "0.6 per nm²; Si bonded to the surface's F at 1.61 Å, with 1 I–Si bond much stretched, with 1 In–F bond of the slab opened; the search also met a lower product of a reaction, at -2.57 eV in r²SCAN+rVV10; its class is unchecked against measurements; its own record has a doubt", "r²SCAN+rVV10": -1.91, "rev-vdW-DF2": -1.54, "RPBE-D3": -1.36, "HSE06-D3": -2.16, "ωB97M-V": -1.9}], "agreement": {"margin": 0.05, "all methods": {"on_each_member's_sign": {"agree": 8, "disagree": 0}, "on_each_pair's_order": {"agree": 23, "disagree": 0, "too_close_to_tell": 5}}, "rev-vdW-DF2 against r²SCAN+rVV10": {"on_each_member's_sign": {"agree": 8, "disagree": 0}, "on_each_pair's_order": {"agree": 25, "disagree": 0, "too_close_to_tell": 3}, "mean_difference": 0.176, "mean_absolute_difference_as_percent_of_the_mean_size": 20.0, "mean_absolute_difference_in_changes_between_members_as_percent_of_their_mean_size": 21.7}, "RPBE-D3 against r²SCAN+rVV10": {"on_each_member's_sign": {"agree": 8, "disagree": 0}, "on_each_pair's_order": {"agree": 24, "disagree": 0, "too_close_to_tell": 4}, "mean_difference": 0.216, "mean_absolute_difference_as_percent_of_the_mean_size": 25.6, "mean_absolute_difference_in_changes_between_members_as_percent_of_their_mean_size": 42.0}, "HSE06-D3 against r²SCAN+rVV10": {"on_each_member's_sign": {"agree": 8, "disagree": 0}, "on_each_pair's_order": {"agree": 26, "disagree": 0, "too_close_to_tell": 2}, "mean_difference": -0.191, "mean_absolute_difference_as_percent_of_the_mean_size": 21.7, "mean_absolute_difference_in_changes_between_members_as_percent_of_their_mean_size": 16.1}, "ωB97M-V against r²SCAN+rVV10": {"on_each_member's_sign": {"agree": 8, "disagree": 0}, "on_each_pair's_order": {"agree": 27, "disagree": 0, "too_close_to_tell": 1}, "mean_difference": -0.015, "mean_absolute_difference_as_percent_of_the_mean_size": 3.7, "mean_absolute_difference_in_changes_between_members_as_percent_of_their_mean_size": 6.4}}}]}